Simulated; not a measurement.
{"reaction": "IrCl(CO)3 + AlI3 → IrI(CO)3 + AlClI2", "what": "Exchange of ligands in the gas: Cl on Ir changes places with I on the Al of AlI3.", "about": "One reaction of two uncharged molecules in the gas. The first is a precursor for atomic layer or chemical vapour deposition, a fragment of one or the product of its earlier exchanges, and the other a co-reactant, etchant, by-product or radical that it may meet. Such reactions run where doses overlap, and are only analogues of those on a surface. The reaction was listed by rule, so the same pair may react faster in another way, and its molecules may never have been made. Each is taken as a monomer, though some, such as BH3 and many of Al's, dimerise. Formulas show which atoms are joined, and no multiple bonds.", "method": {"program": "PySCF 2.15.1, in Gaussian basis sets with density fitting. Elements beyond Kr have scalar-relativistic core potentials, and lighter ones no relativity.", "search": "The learned potential OrbMol-v2 searched each molecule's shapes, conformers and spins. It sought the path from random guesses with the bonds half made, and by drawing the free molecules together, and followed each saddle down on both sides. Isomers of one complex are taken to interconvert freely.", "structures": "The lowest few forms of each molecule and the lowest path's saddles were relaxed in ωB97X-D3(BJ), in def2-TZVP with def2-SVP on C and H. So were that path's intermediates, and the reactants' complex and the deepest one where the potential binds them by over 34 kJ/mol, in one whole spin. That functional also gave the harmonic vibrations (by finite differences), the dipoles, the Mayer bond orders and the Hirshfeld charges, whose free atoms are spherical, spin-restricted Hartree–Fock ones.", "energies": "Single points on those structures in def2-TZVPD, with no counterpoise correction. ωB97M-V is the main method, and each molecule has the spin that is lowest in it. Open shells are unrestricted, and so is a singlet saddle, pair's complex or molecule with a partly filled d shell, where ωB97X-D3(BJ) finds that lower. Those states were tested for stability only in that functional, from which the others start. The d⁰ molecules of Cr, Ru and Os were tested too, unless a doubt says otherwise, but are taken as open shells only where all four functionals prefer that by 8 kJ/mol or more, since exact exchange favours it. Other singlet molecules are restricted and untested. r²SCAN has no exact exchange, and usually puts barriers too low. Spin–orbit coupling is left out, but for the levels of free O, OH and halogen atoms, which are from separate first-order PBE0 runs in our DFT code.", "CCSD(T)": "On restricted Hartree–Fock orbitals with a frozen core, in def2-TZVPP, plus MP2's change on going to def2-QZVPP. It isn't extrapolated to a complete basis. Transition metals' outer s and p shells, and the d shells of Ga to Br and In to I, are correlated in these valence bases with no counterpoise correction, which overbinds their saddles and complexes (by up to 26 kJ/mol, or 39%, in a few tests in MP2).", "thermal_terms": "Ideal gases at 1 bar, of rigid rotors with unscaled harmonic vibrations, each in one conformer. The entropy of modes under about 100 cm⁻¹ is damped by Grimme's formula. All the methods share these terms.", "rates": "Transition-state theory from the free reactants over each saddle, with Eckart's tunnelling. That is in series with their meeting, as hard spheres 5 Å across, and with the products' parting, by detailed balance with such a meeting (or for a single product, with its falling apart at kT/h). They're forward rates, in the limit of high pressure, with any complex in a steady state. An error of 10 kJ/mol changes one eightfold at 300 °C. The shared entropies' error can be tenfold too, and isn't in the spread."}, "known_errors": ["Against measurements on small molecules, ωB97M-V missed three of our five marks. Its reaction enthalpies are off by 7 kJ/mol on average (8%) in 27 cases with no transition metal, which passed, and by 20 (24%) in 14 with one, which missed. Its 16 rates of abstraction are off threefold on average, which passed. Its 12 other rates are off twentyfold, and their changes between like cases by 106%, which missed. The worst are its only two of transition metals: Ti(NMe2)4 with NH3 is ten million times too slow, for no known reason, and Fe(CO)4 with H2, which changes spin, 20,000 times too fast. Its 20 activation energies are off by 7 kJ/mol (42%), which missed. In that order CCSD(T), which lacks that Ti case, is off by 6%, 16%, elevenfold, eightfold and 21%. Four more cases have no calculated rate. Nearly all the rates are of silanes and germanes, and none is of Mo, W, Ru, Rh or Ir, nor of an exchange between centres, a silylation, an addition to an oxo or a transfer of O.", "In 47 random cases with a rate, most of them small, a separate search from other random starts gave one over ten times higher in 1 (2%), by 300,000 times, and over ten times lower in 2.", "DFT refines only the potential's lowest saddle for a stage, unless that fails. "], "molecules": {"IrCl(CO)3": {"spin": "singlet", "reacting_bonds": ["Ir–Cl 2.33 Å, order 0.75"], "charges_e": ["Ir -0.00"], "dipole_D": 2.78, "symmetry_number": 2}, "AlI3": {"spin": "singlet", "reacting_bonds": ["Al–I 2.43 Å, order 1.29"], "charges_e": ["Al +0.35"], "dipole_D": 0.01, "symmetry_number": 6}, "IrI(CO)3": {"spin": "singlet", "reacting_bonds": ["Ir–I 2.62 Å, order 0.75"], "charges_e": ["Ir -0.04"], "dipole_D": 2.47, "symmetry_number": 2}, "AlClI2": {"spin": "singlet", "reacting_bonds": ["Al–Cl 2.07 Å, order 1.26"], "charges_e": ["Al +0.41"], "dipole_D": 0.55, "symmetry_number": 2}}, "reaction_enthalpy_at_298_K_kJ_mol": {"ωB97M-V": -45.6, "PW6B95-D3(BJ)": -44.4, "PBE0-D3(BJ)": -44.0, "r²SCAN-D4": -44.6, "CCSD(T)": -48.9, "range": "4.9 kJ/mol, 11% of their mean size", "signs": "agree"}, "of_which_zero_point_kJ_mol": 0.2, "reaction_entropy_at_298_K_J_mol_K": 7.5, "ωB97M-V_reaction_free_energy_at_1_bar_kJ_mol": {"100 °C": -48.5, "200 °C": -49.3, "300 °C": -50.2, "400 °C": -51.1}, "paths": [{"whole_spin": "singlet", "tries": 64, "path": "The lowest found. A lower one may exist.", "stages": [{"no_saddle_in_DFT": "On the potential the free reactants can fall together into the products' complex with no barrier. ωB97X-D3(BJ) single points at 27 places on that approach, from +1 to -156 kJ/mol over those molecules in their lowest spins, rise by 7 kJ/mol, so there may be a barrier of up to about that, but a search from their top found no saddle of this reaction."}], "lowest_complexes_found": [{"what": "the products' complex", "enthalpy_over_the_free_reactants_at_298_K_kJ_mol": {"ωB97M-V": -127.6, "PW6B95-D3(BJ)": -126.4, "PBE0-D3(BJ)": -129.9, "r²SCAN-D4": -112.6, "range": "17.3 kJ/mol, 14% of their mean size", "signs": "agree"}, "entropy_at_298_K_J_mol_K": -175.6, "parting": ["Ir–Cl 4.49 Å, order 0.00", "Al–I 2.57 Å, order 0.78"], "forming": ["Ir–I 2.76 Å, order 0.41", "Al–Cl 2.10 Å, order 1.20"], "other_bonds_between_the_two": ["Ir–I 2.76 Å, order 0.41"], "charge_on_the_first_reactants_atoms_e": -0.03}, {"what": "an intermediate with both the old and the new bonds, off the path that was found", "enthalpy_over_the_free_reactants_at_298_K_kJ_mol": {"ωB97M-V": -105.9, "PW6B95-D3(BJ)": -104.2, "PBE0-D3(BJ)": -108.5, "r²SCAN-D4": -98.4, "range": "10.1 kJ/mol, 10% of their mean size", "signs": "agree"}, "entropy_at_298_K_J_mol_K": -179.5, "parting": ["Ir–Cl 2.44 Å, order 0.45", "Al–I 2.54 Å, order 0.93"], "forming": ["Ir–I 2.83 Å, order 0.29", "Al–Cl 2.25 Å, order 0.74"], "charge_on_the_first_reactants_atoms_e": 0.18}]}], "rates": {"no_saddle": "The methods enter only by the reaction's free energy, so their agreement says nothing of the rate's error.", "°C": [100, 200, 300, 400], "log10_rate_constant_cm3_per_molecule_and_s": {"hard spheres": [-9.8, -9.7, -9.7, -9.7]}, "ωB97M-V_log10_chance_per_collision": [0.0, 0.0, 0.0, 0.0], "ωB97M-V_limited_at_300_°C_by": "the reactants' meeting, so this is only a ceiling, and the need to line up can make the real rate far lower"}, "doubts": ["Some of these results are doubtful; see the notes after them."], "notes_on_the_results": {"doubts": ["A stage of the singlet path has no saddle in DFT, and its rate takes that stage to be no bottleneck."]}, "run_times": ["search over shapes, conformers and spins, with the learned potential OrbMol-v2, 4 runs (4 to 8 atoms): 13 to 35 s each on 4 vCPUs (AMD EPYC).", "ωB97X-D3(BJ) relaxations and vibrations, and single points in four functionals, in PySCF, 2 runs (8 atoms): 2,636 to 3,676 s each on 16 vCPUs (AMD EPYC, Intel Xeon).", "ωB97X-D3(BJ) relaxations and vibrations, and single points in four functionals, in PySCF, 2 runs (4 atoms): 91 to 127 s each on 8 vCPUs (AMD EPYC).", "search for a reaction's path, with the learned potential OrbMol-v2 (12 atoms): 319 s on 16 vCPUs (AMD EPYC).", "ωB97X-D3(BJ) single points along a path, and a saddle search from its top, in PySCF (12 atoms): 18,067 s on 16 vCPUs (AMD EPYC).", "ωB97X-D3(BJ) relaxation of a complex, its vibrations, and single points in four functionals, in PySCF, 2 runs (12 atoms): 5,514 to 6,370 s each on 16 vCPUs (AMD EPYC, Intel Xeon).", "CCSD(T) in a triple-zeta basis, and MP2 in that and a quadruple-zeta one, in PySCF, 2 runs (8 atoms): 1,254 to 2,208 s each on 16 vCPUs (AMD EPYC).", "CCSD(T) in a triple-zeta basis, and MP2 in that and a quadruple-zeta one, in PySCF, 2 runs (4 atoms): 207 to 289 s each on 8 vCPUs (AMD EPYC)."]}